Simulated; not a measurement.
{"formula": "Gd(TeO3)Br", "space_group": "Pnma", "property": "refractive index and optical absorption", "method": {"name": "r²SCAN by independent particles, moved to HSE06's gap, without excitons, local fields, phonons or spin–orbit coupling", "program": "dft", "known_error": "We have no test on magnets, and in our tests on 54 other crystals with direct gaps over 1.2 eV, it missed the refractive index measured below the gap by 3% on average."}, "notes": ["Spin–orbit coupling, which is left out, narrows the band gap by an estimated 0.09 eV, and may move the onsets by as much.", "Coordinates of k are in the reciprocal axes of the conventional cell.", "The remaining notes are on the crystal's structure and ground state.", "The gap in r²SCAN is typically 20 to 30% too narrow, by our tests.", "r²SCAN can choose the wrong magnetic order, or give one to a crystal that really has none."], "caution": "The crystal's structure or ground state is in some doubt; see the notes after the results.", "values": {"refractive_index_at_long_wavelengths": 1.92, "electronic_permittivity": 3.69, "refractive_index_at_589_nm": 1.97, "refractive_index_at_589_nm_by_polarisation": {"along a": 1.9, "along b": 1.98, "along c": 2.02}, "birefringence_at_long_wavelengths": 0.105, "birefringence_at_589_nm": 0.119, "abbe_number": 28, "onset_of_direct_absorption_at_1_per_μm_eV": 4.97, "onset_above_band_gap_eV": 0.02, "onset_of_direct_absorption_at_10_per_μm_eV": 5.02, "direct_absorption_at_589_nm_per_μm": 0, "efficiency_of_an_ideal_solar_cell_0.5_μm_thick_by_direct_absorption_percent": 0.0}, "structure": {"cell": {"a": 7.58, "b": 7.044, "c": 9.425}, "sites": [["Gd", "4c", 0.0987, 0.25, 0.0264], ["Te", "4c", 0.193, 0.25, 0.6318], ["Br", "4c", 0.4463, 0.25, 0.1809], ["O", "4c", 0.2467, 0.25, 0.8237], ["O", "8d", 0.1414, 0.5679, 0.0686]], "relaxed_in": "r²SCAN", "starting_structure": "a guess, made by putting other elements into another crystal's structure, and relaxing or resizing it with learned potentials"}, "ground_state": {"method": "r²SCAN", "program": "dft", "energy_above_hull_meV_per_atom": 0, "magnetic_order": "antiferromagnetic", "kind_of_order_is_decided_in_this_method": false}, "notes_on_the_results": {"notes": ["Every transition is moved up by 0.81 eV, which makes the least direct gap 4.97 eV, as in HSE06. That is also its band gap, to within 0.02 eV.", "The transition across r²SCAN's least direct gap, at a point near k = (0.2, 0.42, 0.42), is weak: its Kane energy 2|p|²/m is 0.22 eV, as a mean over polarisations (0.10 along a, 0.54 along b and 0.01 along c). Several states lie at each end, and the Kane energy is summed over those at one end. The first transition at that point whose mean Kane energy is 1 eV or more lies 0.24 eV higher. But absorption is strong just above that gap, so the transition across the least direct gap doesn't describe the edge.", "Some polarisation reaches 1 per μm at 4.97 eV, and at 5.08 eV all of them do, a spread of 0.11 eV. By axis, it is first reached at 4.98 eV along a, 4.97 eV along b and 5.08 eV along c.", "Up to 12 eV, the mean ε₂, smoothed by 0.1 eV, has 5 peaks, of which the lowest in energy and the most prominent are 3.4 at 5.6 eV, 4.4 at 6.2 eV, 4.5 at 9.3 eV and 4.1 at 10.2 eV.", "In a magnet one shift for all transitions is crude, and those within an ion's own shell, which colour many such crystals, are missing. Local fields, which are strong in a molecule or a molecular ion, would lower the index most along its bonds, and can halve the birefringence. If p, d or f levels of Te form a band edge, spin–orbit coupling mixes them, which can brighten a weak or forbidden transition, though not one that parity forbids, and can shrink the spread between polarisations. r²SCAN misplaces the f levels of Gd, so the transitions from or to them are unreliable.", "The onsets share the error of HSE06's gap. In our tests on crystals other than halides to which it gave 4 to 6 eV, HSE06 missed 14 measured band gaps by 0.4 eV on average, nearly always too narrow, and 28 edges of absorption by as much, either way.", "The remaining notes are on the crystal's structure and ground state.", "The magnetic order is undecided, since the lowest states are too close to rank with confidence."]}, "run_times": {"this_property": ["HSE06 single point with band energies (24 atoms, 18 k-points, bands at 9 k-points, spin-polarised): 2.4 min on 16 vCPUs (Intel Xeon).", "r²SCAN single point with independent-particle optics (24 atoms, 72 k-points, 36-point k-mesh for the optics, 262 bands, k·p interpolation between the k-points, spin-polarised): 2.9 min on 16 vCPUs (Intel Xeon).", "r²SCAN single point with independent-particle optics (24 atoms, 72 k-points, 1 k-point for the optics, 98 empty bands, spin-polarised): 3.1 min on 16 vCPUs (Intel Xeon).", "Together these used 2.2 vCPU-hours."]}}